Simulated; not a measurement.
{"formula": "Sc8CuSe3", "space_group": "Pm", "property": "Bader charges", "method": {"name": "r²SCAN, with Bader's analysis of the density", "program": "our DFT code", "known_error": "In our tests on over 100 crystals, our DFT code's and VASP's mean charges of an element differed by 0.01 e in the median, and by about 0.3 e at most, in perchlorates, where our DFT code's match a calculation with all the electrons."}, "notes": ["Sites are numbered by element in the order of the structure's list, and are given only where an element's atoms differ by 0.05 e or more.", "A Bader charge is not an oxidation state: in a salt it's usually smaller, and in an alloy it also counts how the atoms share the space.", "Our own script averages the atoms' charges, and gives any maximum of the density on a bond between two like atoms of a non-metal or metalloid to those atoms.", "Electrons between the atoms, as in an electride, count as an atom's unless the density has a maximum there."], "caution": "The crystal's structure or ground state is in some doubt; see the notes after the results.", "structure": {"cell": {"a": 10.334, "b": 3.694, "c": 19.43, "beta": 90.52}, "sites": [["Sc", "1a", 0, 0, 0], ["Sc", "1a", 0.0009, 0, 0.501], ["Sc", "1a", 0.1345, 0, 0.2574], ["Sc", "1a", 0.2708, 0, 0.6044], ["Sc", "1a", 0.3196, 0, 0.4094], ["Sc", "1a", 0.3631, 0, 0.7969], ["Sc", "1a", 0.436, 0, 0.1551], ["Sc", "1a", 0.5752, 0, 0.6529], ["Sc", "1a", 0.6269, 0, 0.2938], ["Sc", "1a", 0.6759, 0, 0.9087], ["Sc", "1a", 0.7222, 0, 0.1011], ["Sc", "1a", 0.859, 0, 0.7548], ["Sc", "1b", 0.0623, 0.5, 0.3753], ["Sc", "1b", 0.1214, 0.5, 0.7357], ["Sc", "1b", 0.1785, 0.5, 0.1205], ["Sc", "1b", 0.2201, 0.5, 0.9262], ["Sc", "1b", 0.362, 0.5, 0.2726], ["Sc", "1b", 0.4979, 0.5, 0.5283], ["Sc", "1b", 0.4993, 0.5, 0.0289], ["Sc", "1b", 0.6332, 0.5, 0.7735], ["Sc", "1b", 0.7762, 0.5, 0.4272], ["Sc", "1b", 0.8172, 0.5, 0.6202], ["Sc", "1b", 0.8714, 0.5, 0.235], ["Sc", "1b", 0.9286, 0.5, 0.8738], ["Cu", "1a", 0.1087, 0, 0.8425], ["Cu", "1a", 0.8837, 0, 0.3425], ["Cu", "1b", 0.6147, 0.5, 0.1859], ["Se", "1a", 0.0193, 0, 0.641], ["Se", "1a", 0.287, 0, 0.0297], ["Se", "1a", 0.7116, 0, 0.5288], ["Se", "1a", 0.9805, 0, 0.1397], ["Se", "1b", 0.2125, 0.5, 0.5018], ["Se", "1b", 0.3842, 0.5, 0.6913], ["Se", "1b", 0.4777, 0.5, 0.8883], ["Se", "1b", 0.518, 0.5, 0.3892], ["Se", "1b", 0.7866, 0.5, 0.9986]], "relaxed_in": "r²SCAN", "starting_structure": "a guess, made by putting other elements into another crystal's structure, and relaxing or resizing it with learned potentials"}, "values": {"mean_charges_e": {"Sc": 0.98, "Cu": -2.59, "Se": -1.68}, "charges_of_unlike_sites_e": {"Sc1": 1.18, "Sc2": 1.19, "Sc3": 0.29, "Sc4": 1.27, "Sc5": 0.83, "Sc6": 1.33, "Sc7": 1.03, "Sc8": 0.64, "Sc9": 1.42, "Sc10": 0.87, "Sc11": 1.06, "Sc12": 0.43, "Sc13": 1.03, "Sc14": 1.37, "Sc15": 0.87, "Sc16": 1.07, "Sc17": 0.33, "Sc18": 1.15, "Sc19": 1.19, "Sc20": 0.46, "Sc21": 1.04, "Sc22": 1.07, "Sc23": 1.42, "Sc24": 1.04, "Se1": -1.67, "Se2": -1.67, "Se3": -1.66, "Se4": -1.62, "Se5": -1.7, "Se6": -1.86, "Se7": -1.63, "Se8": -1.63, "Se9": -1.68}, "mean_basin_volumes_Å3": {"Sc": 16.0, "Cu": 30.9, "Se": 28.9}, "electrons_outside_the_atoms_per_formula_unit": 0.23}, "ground_state": {"method": "r²SCAN", "program": "our DFT code", "energy_above_hull_meV_per_atom": 5, "magnetic_order": "ferromagnetic", "kind_of_order_is_decided_in_this_method": false}, "notes_on_the_results": {"notes": ["The density has maxima away from the nuclei, whose 0.23 electrons per formula unit belong to no atom.", "The remaining notes are on the crystal's structure and ground state.", "The magnetic order is undecided, since the lowest states are too close to rank with confidence. DFT often gives a metal weak moments that the real one lacks, so this one's may not be real."]}, "run_times": {"this_property": ["Our DFT code, r²SCAN single point with Bader charges (36 atoms, 120 k-points, spin-polarised): 8.3 min on 16 vCPUs (AMD EPYC)."]}}